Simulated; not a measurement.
{"film": "amorphous InGaZnO₄ of low density (5.53 g/cm³)", "defect": "an added N₂ molecule", "series": "N₂ molecules in amorphous InGaZnO₄ of low density (5.53 g/cm³), from site to site", "method": "Plane-wave PAW DFT in our DFT code, at the one k-point (¼, ¼, ¼) and at the film's own fixed lattice. r²SCAN found the structures, with the middle of a smooth cutoff at 330 eV in the searches and then at 540 eV. HSE06, DD-PBE0 and HISS are single points at those structures, at 510 eV. DD-PBE0 has 1/ε∞ = 0.292 of exact exchange, by the film's calculated ε∞, and HISS is a double range-separated hybrid. An even number of electrons was relaxed without spin, and then tested for a lower magnetic state in r²SCAN, but not in the hybrids. \"HSE06, relaxed\" is no single point, but has each structure converged again in HSE06. At each charge DFT relaxed starting structures about the site. Where a first round of those gave a form of the wanted sort, with an even number of electrons, a learned potential proposed more. The lowest form of that sort was taken, which needn't be the lowest in the cell. Where hops were searched, it then settled, step by step, into any lower minimum that it reaches with its charge kept, either over less than 0.2 eV or, if that minimum is no hop away, by a way no higher than its lowest hop. The film wasn't annealed about it. Only whole, neutral N₂ was searched. The first starts lay within about 3.5 Å of the chosen O, and were followed wherever they relaxed to. No dispersion correction was added, which would lower a molecule's energy in the film. Its turning and rattling are treated as harmonic vibrations, which is crude in a wide void. A hop moves the defect by over 1.5 Å, or changes which anions are bonded to each other. It keeps its charge all the way, and in r²SCAN has a barrier back of at least 0.15 eV. Ways on which the charge leaves for a band weren't aimed at, and don't count. A hop may only cross the void that it's in, and leaving that can take several times as much, so the lowest doesn't show how mobile it is. It starts beside its cell's widest void, so the barriers to leaving that are probably higher than those between narrower places. A hop's barrier is r²SCAN's highest saddle over the start, with no zero-point energy or correction for images. Where it has several, those within 0.1 eV of that one were tested too, and some lower ones, as where its prefactor is large. Its rate adds the waiting time over any of them that lengthens the wait by a quarter or more in some method. An untested one may still be the slowest. A rate is along that one way, and counts no time in any minimum but the start. A hop's end may fall further. A single hop may be undone, so these aren't the activation energies of diffusion. Climbing-image nudged elastic bands (NEBs) ran towards the likeliest neighbouring minima. A saddle was sought at each hump, and any that converged was relaxed down both sides, until saddles, or NEBs with no hump, joined the two ends, or a few rounds had run. The lowest hops found are given, with each sort of end in turn. Rates are from harmonic transition-state theory with quantum modes and no thermal expansion, times Skodje and Truhlar's tunnelling factor for a parabolic barrier. A prefactor is one saddle's rate divided by exp(−barrier/kT), so it includes the zero-point energy, which the barrier leaves out. Every method's rate has r²SCAN's prefactor, in which any other mode within 15 cm⁻¹ of zero counts as 15. The modes are the whole cell's, at the lower cutoff. Structures and charges are r²SCAN's. A way that was still unjoined after a few rounds of NEBs was dropped, unless those put it under every joined hop, in which case more were run. In, Ga and Zn count as bonded to O, F or N within 2.65, 2.35 and 2.5 Å, and to Cl within 0.35 more. Two anions are bonded within 2.1 Å, or 2.3 with Cl. A metal's count of O leaves out an added O₂. Its bond to O is broken or made if it passes that length by 0.15 Å on both sides.", "film's_making": "The film is modelled by 8 cubic, periodic and stoichiometric cells of 168 atoms, with no surface and no hydrogen of their own. A learned potential cooled each from a melt, at 10 K/ps from 1,900 to 700 K, in a swollen box that it then released, which left it less dense, with wider voids. r²SCAN relaxed the cells to zero pressure, though a cube keeps a shear stress of about 1 GPa, and aged them: it put a vacancy (neutral, and +2) or a proton at each O, or a hydride beside each metal atom, relaxed, undid that and relaxed again, and kept any form that was over 0.04 eV lower with no O–O or metal–metal bond. A wider search can still find lower ones. A sputtered or ALD film isn't made so, and its structure may differ.", "known_errors": "At 14 sites of seven such defects in two compositions, r²SCAN's search was repeated with about twice the starts and paths. Two, of F and Cl in an O's place, found lower starts and hadn't ended. Of the others' 14 lowest barriers, eight stayed within 0.05 eV, and six fell, by 3 to 23%, so a lower hop is often missed. Converged again in cells four times as large, in r²SCAN at the lower cutoff, 13 barriers moved by 0.06 eV (root mean square; 4% of their mean), and one of them by about 20%. Another, which moves 26 atoms, didn't converge there. At the same structures, 94 r²SCAN barriers, none of them O₂'s, differed in VASP by 0.05 eV (root mean square; 4% of their mean), and the oxide ion's by 9%. Against the RPA at the same structures, 131 barriers of F, Cl, N₂ and the oxide ion differed by 8% in r²SCAN, 4% in HSE06, 5% in DD-PBE0 and 14% in HISS (root mean squares, over their mean of 1.3 eV). These defects' prefactors weren't tested, and nor was the harmonic approximation.", "lab_check": "We know of no measured barrier or rate that is surely this defect's, so these values are unchecked.", "cell": {"atoms": "In24 Ga24 Zn24 O96", "side_Å": 13.19, "film's_density_g/cm³": 5.53}, "site": "cell 8, site 126, an O that was chosen beside its cell's widest void", "charges": [{"charge": "0", "start": {"it_is": "an N₂ molecule", "bonds": ["N–N at 1.094 Å"], "its_anions": [{"atom": "N", "its_metals_(and_how_many_O_each_has)": "none", "Bader_charge_e": -0.08}, {"atom": "N", "its_metals_(and_how_many_O_each_has)": "none", "Bader_charge_e": 0.01}]}, "search": "12 relaxations at neighbouring places, 14 NEBs and 10 saddles, some of which may be the same", "hops": [{"hop": "N₂ moves to another place", "its_move_Å": 3.07, "saddles_on_the_way": 2, "film's_change": {"furthest_move": "N by 3.20 Å", "move_over_0.5_Å": "2 N and 1 Zn", "bonds_made": "1 Zn–O"}, "saddle": {"its_unstable_mode_moves_most": "N", "bonds": ["N–N at 1.097 Å"], "its_anions": [{"atom": "N", "its_metals_(and_how_many_O_each_has)": "none", "Bader_charge_e": -0.1}, {"atom": "N", "its_metals_(and_how_many_O_each_has)": "none", "Bader_charge_e": 0.01}], "atoms_within_3.5_Å_of_the_moving_N_xyz": "N 0.00 0.00 0.00; N 0.90 -0.04 -0.63; O 0.11 -1.82 1.68; O -1.66 1.42 -1.24; O 2.24 0.81 1.59; In -0.94 0.25 -2.82; Ga -0.93 -2.81 0.46; Zn 1.43 -0.77 2.60; O 1.14 2.76 -0.77; O -2.38 -2.02 -0.37; Zn -0.75 3.13 -0.70; Ga 2.08 2.45 0.78", "imaginary_wavenumber_cm⁻¹": 123}, "end": {"it_is": "an N₂ molecule", "bonds": ["N–N at 1.096 Å"], "its_anions": [{"atom": "N", "its_metals_(and_how_many_O_each_has)": "none", "Bader_charge_e": -0.05}, {"atom": "N", "its_metals_(and_how_many_O_each_has)": "In at 2.63 Å (5 O)", "Bader_charge_e": -0.05}]}, "end_over_the_start_eV": {"r²SCAN": 0.46, "HSE06": 0.49, "DD-PBE0": 0.48, "HISS": 0.45, "HSE06, relaxed": 0.49}, "barrier_eV": {"r²SCAN": 0.63, "HSE06": 0.63, "DD-PBE0": 0.62, "HISS": 0.6, "HSE06, relaxed": 0.63}, "barrier's_range_across_methods": {"eV": 0.03, "percent_of_their_mean": 5}, "zero-point_change_eV": 0.01, "rates": {"100 °C": {"prefactor_THz": 1.3, "log10_of_the_rate_per_second": {"r²SCAN": 3.5, "HSE06": 3.6, "DD-PBE0": 3.8, "HISS": 4.0, "HSE06, relaxed": 3.6}, "range_in_decades": 0.4}, "250 °C": {"prefactor_THz": 1.4, "log10_of_the_rate_per_second": {"r²SCAN": 6.0, "HSE06": 6.1, "DD-PBE0": 6.2, "HISS": 6.3, "HSE06, relaxed": 6.1}, "range_in_decades": 0.3}, "400 °C": {"prefactor_THz": 1.4, "log10_of_the_rate_per_second": {"r²SCAN": 7.4, "HSE06": 7.4, "DD-PBE0": 7.5, "HISS": 7.6, "HSE06, relaxed": 7.4}, "range_in_decades": 0.2}}}], "barriers_of_the_other_hops_that_were_found,_in_r²SCAN_at_the_lower_cutoff_eV": [1.29, 3.19]}], "note_on_the_runs": "A run of rough relaxations has up to four, with the time of all and the steps of the longest.", "run_times": ["rough r²SCAN relaxations of a search, in our DFT code, 3 runs (170 atoms): 718 to 1,727 s each on 4 vCPUs (AMD EPYC, Intel Xeon).", "rough r²SCAN bands, with their saddles and descents, in our DFT code, 14 runs (170 atoms): 151 to 6,441 s each on 4 vCPUs (AMD EPYC, AMD EPYC 9755, Intel Xeon).", "r²SCAN saddle search and single point, in our DFT code (170 atoms): 559 s on 8 vCPUs (Intel Xeon).", "single points in HSE06, DD-PBE0, HISS, with the search for lower states, in our DFT code, 2 runs (170 atoms): 46 to 54 s each on one H100.", "HSE06 saddle search and single point, in our DFT code (170 atoms): 53 s on one H100.", "r²SCAN relaxation and single point, in our DFT code (170 atoms): 306 s on 8 vCPUs (Intel Xeon).", "HSE06 relaxation and single point, in our DFT code (170 atoms): 55 s on one H100.", "the whole cell's rough r²SCAN force constants, by finite differences, in our DFT code, 3 runs (170 atoms): 209 to 254 s each on one H100.", "single points in r²SCAN, HSE06, DD-PBE0, HISS, with the search for lower states, in our DFT code, 2 runs (170 atoms): 57 to 60 s each on one H100."]}